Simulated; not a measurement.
{"material": "Fm-3m ThN(111) on P-3m1 GeSb₄Te₇(0001)", "family": "metals on semiconductors and insulators", "design": {"substrate": "GeSb4Te7", "film": "ThN", "fit": 1}, "method": "Our DFT code. r²SCAN+rVV10 with PAW at 480 eV and a dipole correction, on two stoichiometric slabs that meet at one interface, in vacuum. A metal's slab is about 12 Å thick, and another's about 18 to 22 Å, or less in the densest crystals. The learned potential PET-MAD, with D3, thins the strained film, relaxes each slab's far face, and searches the placings of a few stored endings. It moves a magnetic metal, and some other magnets, only as a whole, and those thin as a usual metal does. For up to three pairs of endings, DFT then relaxes up to 6 Å on each side of the interface, with the rest of the film rigid, and the same atoms of each slab alone. The values are those of the pair with the highest work of separation less the cost of its two cuts, which is the potential's less what the bare slabs gain in DFT. Band edges are the unstrained bulk crystals' in HSE06, plus spin–orbit shifts from r²SCAN in VASP where an element is as heavy as Cu (in a magnet, only with Se, Br, Te or I). They are lined up by the atoms' potentials in each slab's middle, and followed to the interface along any field there. Where a metal's carriers enter r²SCAN's own bands, they are read just behind the relaxed atoms. The crystals were relaxed once beforehand in VASP's r²SCAN+rVV10, and PET-MAD ranked their faces.", "check_against_measurements": {"summary": "The barriers were compared with published measurements on 249 pairs, whatever face was measured and with a pair's two barriers related by its measured gap, and were 0.45 eV off for electrons and 0.53 for holes (root mean square), with the largest misses on wide gaps. Their differences between two substrates under one metal beat predicting none, though for electrons only narrowly without the gaps of over 5 eV, but those between two metals on one substrate didn't: they were 0.44 eV off against 0.38, though 70% of those measured at 0.2 eV or more had the right sign. The works were compared with those of 62 pairs, mostly from liquid drops on ceramics or glass and then raised by 28% (the median by which the solid metals' calculated surface energies exceed their liquids' measured surface tensions), and were 0.76 J/m² too high on average, most of all on nitrides, SiC and diamond, and their differences were worse than predicting none (1.04 against 0.54 J/m²). The dipole is unchecked. Where two metals' barriers were calculated to differ by 0.65 eV or more, the measured difference was typically a third of that, so a ranking of metals is the calculation's, and may not hold in real contacts. The 25 electron barriers that were calculated at 0.6 eV or less, with 1.5 eV or more for holes, were 0.5 eV too low on average. About a fifth of the library was added after this comparison: most of its magnets, ordered alloys and semimetals, every crystal of over 24 atoms, and those with Pr, Nd or a noble gas. Eleven electron barriers with those metals, seven of them Cr's, were then 0.77 eV off, or 0.43 without Cr on BN, which was 2.2 eV too low. Three more were stopped unfinished.", "properties": {"electron barrier": {"bar": "missed, with an error in a change of substrate of 0.63 eV, against a bar of 0.40 and 1.31 for predicting no change", "least_change_taken_as_resolved": "0.65 eV"}, "hole barrier": {"bar": "missed, with an error in a change of substrate of 0.80 eV, against a bar of 0.40 and 1.71 for predicting no change", "least_change_taken_as_resolved": "0.8 eV"}}, "failed": {"a barrier's change between two metals on one substrate": "an error of 0.44 eV, against a bar of 0.40 and 0.38 for predicting no change", "work of separation": "an error in a change of 1.04 J/m², against a bar of 0.45 and 0.54 for predicting no change"}}, "known_limit": "Against measurements of liquid metals on crystals with a gap, this method's works of separation did worse than predicting no change. They are those of ideal, clean faces, and can be many times the measured ones, above all on diamond, SiC and nitrides.", "no_result": "The band edges of bulk GeSb₄Te₇ couldn't be calculated, so no DFT was run on the interface. The electrons did not reach self-consistency.", "run_times": ["structure search with the learned potential PET-MAD and D3 (68 atoms): 146 s on 16 vCPUs (AMD EPYC).", "r²SCAN+rVV10 potentials and edges of a bulk crystal in our DFT code (12 atoms): 17 s on 16 vCPUs (AMD EPYC).", "HSE06 band edges of a bulk crystal in our DFT code (12 atoms): 36 s on 16 vCPUs (AMD EPYC).", "a step, with no result: 393 s on 16 vCPUs (AMD EPYC)."]}